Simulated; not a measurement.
{"property": "segregation of a dopant, solute or vacancy to a planar fault", "host": "Ge", "host_structure": "diamond-cubic", "fault": "extrinsic stacking fault on (1 1 1)", "guest": "Ga on a site of Ge, neutral, with its carrier, as in a heavily doped crystal", "series": ["Guests on sites of Ge at the extrinsic stacking fault on (1 1 1) in diamond-cubic Ge"], "definition": "A segregation energy is that of the cell with the guest at a site, less that with it at the reference, 11.1 Å from the fault's middle. A negative one means that the fault binds the guest. The record is for this charge alone, which needn't be the stable one. The dopant's carrier stays in the cell, at 2.6×10²⁰ per cm³, so a shallow one stands for a heavily doped crystal, and not for a lone neutral dopant.", "method": "r²SCAN in VASP 6.6.1, with plane waves and PAW, in a fixed periodic cell of 168 sites, in which the faults lie 23 Å apart and the guest 13.9 Å from its images. The learned potential PET-MAD, which knows no charge, relaxed 24 starts, with the guest or its neighbours pushed off each site. r²SCAN relaxed every atom, from each ideal site, shaken and without symmetry. It took the PAW files Ge and Ga_d, and our own optimiser moved the atoms. Any Bader charges are critic2's, on VASP's grid, and any moments are within the PAW spheres. The plane waves had a cutoff of 350 eV, with Gaussian smearing of 0.05 eV, and energies are taken to zero width. It was relaxed on 3×3×1 k-points, and its energy is on 5×5×2. Each final structure was run with and without spin, on the coarser mesh, unless it had closed shells and a gap of over 0.4 eV, and the lower state kept. HSE06 and PBEsol repeated the main sites as single points on r²SCAN's structures, at 350 and 350 eV. The structures were scaled by 1.004 for PBEsol, which brings the pure host to that functional's own volume. HSE06 began from r²SCAN's spin, at the one k-point (¼, ¼, ¼) and with a coarser grid for the orbitals, and its energies add r²SCAN's change from those to its own mesh and grid. There is no spin–orbit coupling, and no vibration or temperature. Neighbours are listed out to 3.00 Å, or to 1.22 times the nearest one's distance if that is more. The clean fault's and the perfect crystal's values are from smaller cells, with their own meshes and cutoffs.", "known_errors": "No segregation energy has been checked against a measurement. Wider or longer cells moved ten guests' energies by 0.003 eV (3%) on average, and at most by 0.019. A search with about three times the starts, and harder shakes, changed one of 32 cases drawn at random by over 0.01 eV: an interstitial H, by 0.08. None of those guests had a lone pair. Any checks and tests that are quoted were made in another program, our DFT code, on like cells. On 33 cases in semiconductors, the two programs' segregation energies differed on average by 0.005 eV (2%) in r²SCAN and 0.004 (2%) in HSE06, and at most by 0.04 of 1.5 eV.", "doubts": ["Some of these results are doubtful; see the notes after them."], "segregation_energy_on_the_site_nearest_the_fault's_middle_eV": {"r2SCAN": -0.012, "HSE06": -0.018, "PBEsol": -0.008}, "agreement": "A method is within 0.01 of zero, so the sign is unsure. They span 0.01, or 79% of their mean size.", "lowest_site_near_the_fault": {"height_ang": -2.05, "segregation_energy_eV": {"r2SCAN": -0.014, "HSE06": -0.023, "PBEsol": -0.008}}, "sites": [{"height_ang": -1.23, "segregation_energy_eV": {"r2SCAN": -0.012, "HSE06": -0.018, "PBEsol": -0.008}, "r2SCAN": {"without_the_guest": {"stacking": "cubic", "neighbours_ang": "4 Ge at 2.459"}, "neighbours_ang": "1 Ge at 2.422, 3 Ge at 2.435", "move_off_the_site_ang": 0.0, "bader_charge_e": 0.3, "segregation_on_the_coarser_mesh_eV": 0.001}}, {"height_ang": -2.05, "segregation_energy_eV": {"r2SCAN": -0.014, "HSE06": -0.023, "PBEsol": -0.008}, "r2SCAN": {"without_the_guest": {"stacking": "hexagonal", "neighbours_ang": "3 Ge at 2.460, 1 Ge at 2.480"}, "neighbours_ang": "3 Ge at 2.435, 1 Ge at 2.445", "move_off_the_site_ang": 0.01, "bader_charge_e": 0.3, "segregation_on_the_coarser_mesh_eV": -0.001}}, {"height_ang": -4.53, "segregation_energy_eV": {"r2SCAN": -0.008}, "r2SCAN": {"without_the_guest": {"stacking": "hexagonal", "neighbours_ang": "3 Ge at 2.460, 1 Ge at 2.480"}, "neighbours_ang": "3 Ge at 2.434, 1 Ge at 2.445", "move_off_the_site_ang": 0.01, "bader_charge_e": 0.3, "segregation_on_the_coarser_mesh_eV": -0.003}}, {"height_ang": -5.35, "segregation_energy_eV": {"r2SCAN": -0.003}, "r2SCAN": {"without_the_guest": {"stacking": "cubic", "neighbours_ang": "4 Ge at 2.460"}, "neighbours_ang": "1 Ge at 2.427, 3 Ge at 2.434", "move_off_the_site_ang": 0.0, "bader_charge_e": 0.3, "segregation_on_the_coarser_mesh_eV": 0.002}}, {"height_ang": -8.63, "segregation_energy_eV": {"r2SCAN": -0.003}, "r2SCAN": {"without_the_guest": {"stacking": "cubic", "neighbours_ang": "4 Ge at 2.460"}, "neighbours_ang": "4 Ge at 2.430", "move_off_the_site_ang": 0.0, "bader_charge_e": 0.3, "segregation_on_the_coarser_mesh_eV": -0.003}}, {"height_ang": -11.09, "role": "the reference", "stands_at_eV": 0.0, "r2SCAN": {"without_the_guest": {"stacking": "cubic", "neighbours_ang": "4 Ge at 2.460"}, "neighbours_ang": "4 Ge at 2.430", "move_off_the_site_ang": 0.0, "bader_charge_e": 0.3}}], "relaxation_volume_at_the_reference_from_the_cell's_pressure_r2SCAN_ang3": -0.1, "clean_fault_r2SCAN": {"energy_mJ_per_m2": 71.8, "expansion_along_the_normal_ang": 0.043, "volume_for_each_site_ang3": 22.95}, "perfect_crystal_r2SCAN": {"space_group": "Fd-3m (227)", "unstrained_cell_to_which_the_indices_refer": {"a_ang": 5.68, "b_ang": 5.68, "c_ang": 5.68, "alpha": 90.0, "beta": 90.0, "gamma": 90.0}, "bulk_modulus_at_fixed_shape_and_sites_GPa": 73, "unstrained_gap_on_its_own_denser_mesh_eV": 0.37}, "structures_r2SCAN": {"about": "The atoms are those nearest the guest, in Å from it, with z along the fault's normal.", "cell_ang": [[12.049, -6.957, 0.0], [0.0, 13.913, 0.0], [0.0, 0.0, 22.998]], "at_a_height_of_-1.23_ang": ["Ga 0.000 0.000 0.000", "Ge -0.003 -0.001 2.422", "Ge 1.985 -1.148 -0.817", "Ge -0.003 2.294 -0.816", "Ge -1.988 -1.147 -0.816", "Ge 1.986 3.482 -0.010", "Ge 4.009 -0.019 -0.011", "Ge 1.988 1.148 3.286", "Ge -1.994 1.149 3.286", "Ge -0.003 -2.299 3.286", "Ge 2.019 -3.466 -0.010", "Ge -2.024 -3.464 -0.010", "Ge -1.993 3.482 -0.010", "Ge -4.014 -0.019 -0.011", "Ge -0.004 2.328 -3.286", "Ge 2.014 -1.166 -3.286", "Ge -2.021 -1.165 -3.285", "Ge -0.003 -0.001 -4.108"], "at_the_reference": ["Ga 0.000 0.000 0.000", "Ge 0.002 0.000 2.428", "Ge -1.984 1.146 -0.810", "Ge 1.985 1.144 -0.811", "Ge 0.001 -2.291 -0.811", "Ge -1.988 -1.150 3.285", "Ge -4.009 0.017 -0.011", "Ge 0.003 2.298 3.285", "Ge -2.020 1.167 -3.260", "Ge -1.988 -3.483 -0.012", "Ge 1.993 -1.149 3.285", "Ge 0.002 -2.334 -3.261", "Ge -2.019 3.465 -0.012", "Ge 2.023 1.167 -3.261", "Ge 2.023 3.464 -0.012", "Ge 4.012 0.018 -0.012", "Ge 1.992 -3.482 -0.012"]}, "notes_on_the_results": {"doubts": ["In HSE06 a structure had a closed gap at its one k-point."]}, "run_times": ["r²SCAN relaxation of the perfect crystal, in VASP (2 atoms): 169 s on 16 vCPUs (AMD EPYC).", "r²SCAN relaxation of a fault, with single points of it and of the perfect crystal, in VASP (14 atoms): 325 s on 32 vCPUs (AMD EPYC).", "a search of a guest's sites and forms on the learned potential PET-MAD (168 atoms): 57 s on 16 vCPUs (Intel Xeon).", "r²SCAN runs of the wide cell without a guest, in VASP, 2 runs (168 atoms): 1,665 to 3,844 s each on 32 vCPUs (AMD EPYC).", "r²SCAN relaxation and single point of a guest at one site, in VASP, 6 runs (168 atoms): 7,688 to 14,073 s each on 32 vCPUs (AMD EPYC).", "HSE06 single points on r²SCAN's structures, in VASP, 3 runs (168 atoms): 1,496 to 2,364 s each on 32 vCPUs (AMD EPYC).", "PBEsol search for the perfect crystal's volume, in VASP (2 atoms): 15 s on 16 vCPUs (AMD EPYC).", "PBEsol single points on r²SCAN's structures, in VASP, 3 runs (168 atoms): 4,246 to 5,918 s each on 32 vCPUs (AMD EPYC)."]}